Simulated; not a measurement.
{"material": "Fm-3m TiC(100) on Fm-3m Ar(111)", "family": "metals on semiconductors and insulators", "design": {"substrate": "Ar", "film": "TiC", "fit": 1}, "method": "One abrupt interface between two stoichiometric slabs in vacuum, at 0 K, with the film strained to the substrate. Indices are on the axes of each space group's standard setting. Each crystal was relaxed beforehand in r²SCAN+rVV10 in VASP. The learned potential PET-MAD ranked its faces and endings, and with D3 chose the arrangement, and but for magnetic metals and some other magnets set the film's thinning and inner displacements and each slab's far face, which DFT holds as they are. r²SCAN+rVV10 in our DFT code (PAW, 480 eV, dipole correction) relaxed up to 6 Å on each side of the interface, and the same atoms of each slab alone, for up to three pairs of endings. The values are those of the pair with the highest work of separation less the cost of its two cuts, which is the potential's less what the bare slabs gain in DFT. Band edges are those of the unstrained bulk crystals in HSE06, plus any spin–orbit shift from r²SCAN in VASP, lined up by the atoms' potentials in each slab's middle, and followed to the interface along any field there.", "check_against_measurements": {"summary": "The barriers were compared with published measurements on 249 pairs, whatever face was measured and with a pair's two barriers related by its measured gap, and were 0.45 eV off for electrons and 0.53 for holes (root mean square), with the largest misses on wide gaps. Their differences between two substrates under one metal beat predicting none, though for electrons only narrowly without the gaps of over 5 eV, but those between two metals on one substrate didn't: they were 0.44 eV off against 0.38, though 70% of those measured at 0.2 eV or more had the right sign. The works were compared with those of 62 pairs, mostly from liquid drops on ceramics or glass and then raised by 28% (the median by which the solid metals' calculated surface energies exceed their liquids' measured surface tensions), and were 0.76 J/m² too high on average, most of all on nitrides, SiC and diamond, and their differences were worse than predicting none (1.04 against 0.54 J/m²). The dipole is unchecked. Where two metals' barriers were calculated to differ by 0.65 eV or more, the measured difference was typically a third of that, so a ranking of metals is the calculation's, and may not hold in real contacts. The 25 electron barriers that were calculated at 0.6 eV or less, with 1.5 eV or more for holes, were 0.5 eV too low on average. About a fifth of the library was added after this comparison: most of its magnets, ordered alloys and semimetals, every crystal of over 24 atoms, and those with Pr, Nd or a noble gas. Eleven electron barriers with those metals, seven of them Cr's, were then 0.77 eV off, or 0.43 without Cr on BN, which was 2.2 eV too low. Three more were stopped unfinished.", "properties": {"electron barrier": {"bar": "missed, with an error in a change of substrate of 0.63 eV, against a bar of 0.40 and 1.31 for predicting no change", "least_change_taken_as_resolved": "0.65 eV"}, "hole barrier": {"bar": "missed, with an error in a change of substrate of 0.80 eV, against a bar of 0.40 and 1.71 for predicting no change", "least_change_taken_as_resolved": "0.8 eV"}}, "failed": {"a barrier's change between two metals on one substrate": "an error of 0.44 eV, against a bar of 0.40 and 0.38 for predicting no change", "work of separation": "an error in a change of 1.04 J/m², against a bar of 0.45 and 0.54 for predicting no change"}}, "warnings": ["Nothing tests how far the two crystals would react in time, or whether this interface could be grown. Other faces, endings or oxygen contents can give very different values."], "caution": "Some of these results are doubtful; see the notes after them.", "substrate": {"formula": "Ar", "space_group": "Fm-3m", "lattice_lengths_A": [5.176, 5.176, 5.176], "face": "(111)", "cells_in_the_ending": 1, "outer_planes_before_relaxing": "Ar, Ar at 3.0 Å", "hse06_gap_eV": 10.41, "r2scan_rvv10_gap_without_spin_orbit_coupling_eV": 9.53, "spin_orbit_coupling_included": false, "bare_ionisation_energy_eV": 10.9, "bare_electron_affinity_eV": 0.49}, "film": {"formula": "TiC", "space_group": "Fm-3m", "lattice_lengths_A": [4.326, 4.326, 4.326], "face": "(100)", "cells_in_the_ending": 1, "outer_planes_before_relaxing": "TiC, TiC at 2.2 Å", "on_the_relaxed_bare_face": "each element's outermost atom lies at a depth of 0.0 Å for C and 0.1 Å for Ti", "note": "The lattice lengths are the unstrained crystal's, and the bare levels the strained film's.", "bare_work_function_eV": 4.64}, "fit": "6 cells of TiC(100) on 5 of Ar(111), with [01-1] along [1-21], in 58.0 Å² and 107 atoms; the film is strained by +3.6% and −0.3% in the plane and −0.6% along its normal", "values": {"electron_barrier_eV": 3.68, "hole_barrier_eV": 6.73, "work_of_separation_J_per_m2": 0.2, "shortest_distance_across_A": 3.29, "interface_dipole_eV": 0.48}, "standard_errors": {}, "definitions": {"electron_barrier_eV": "The substrate's conduction edge less the Fermi level.", "hole_barrier_eV": "The Fermi level less the substrate's valence edge.", "work_of_separation_J_per_m2": "The energy to part the interface into two relaxed slabs, with the film still strained.", "shortest_distance_across_A": "The shortest distance between an atom of the substrate and one of the film.", "interface_dipole_eV": "How far joining raises the film's levels against the substrate's, from where a common vacuum level puts them."}, "search": ["the learned potential PET-MAD, with D3's dispersion, relaxed 32 placings, and has a work of separation of 0.07 J/m² for this one", "TiC ends, before relaxing and in one cell of its face, in TiC, TiC at 2.2 Å"], "other_endings": [], "bonding": "shortest distance across 3.29 Å (Ti–Ar, the film's atom first); contacts within 1.17 times their covalent radii and 0.7 Å of both atoms' shortest: none", "structure": {"cell_A": [[0.0, 6.34, 0.0], [-9.151, -3.17, 0.0], [0.0, 0.0, 46.08]], "symbols": "Ar Ar Ar Ar Ar Ar Ar Ar Ar Ar Ar Ar Ar Ar Ar Ar Ar Ar Ar Ar Ar Ar Ar Ar Ar Ar Ar Ar Ar Ar Ar Ar Ar Ar Ar Ti C Ti C Ti C Ti C Ti C Ti C Ti C Ti C Ti C Ti C Ti C Ti C Ti C Ti C Ti C Ti C Ti C Ti C Ti C Ti C Ti C Ti C Ti C Ti C Ti C Ti C Ti C Ti C Ti C Ti C Ti C Ti C Ti C Ti C Ti C Ti C", "substrate_atoms": 35, "positions_from_the_learned_potential_A": [[-7.35, -0.01, 6.81], [-5.53, 1.04, 9.9], [-7.32, 2.11, 13.04], [-7.32, -0.0, 16.03], [-5.49, 1.06, 19.02], [-7.28, 2.25, 22.07], [-7.1, -0.92, 25.35], [-3.69, -0.01, 6.81], [-1.87, 1.04, 9.9], [-3.66, 2.11, 13.04], [-3.66, -0.0, 16.03], [-1.83, 1.06, 19.02], [-3.58, 2.25, 22.05], [-3.57, -0.92, 25.4], [-5.52, 3.16, 6.81], [-3.7, 4.21, 9.9], [-5.49, -1.06, 13.04], [-5.49, 3.17, 16.03], [-3.66, 4.23, 19.02], [-5.39, -0.91, 22.15], [-5.46, 2.24, 25.08], [-0.03, 6.33, 6.81], [-7.36, -2.13, 9.9], [0.0, 2.11, 13.04], [0.0, 0.0, 16.03], [-7.32, -2.11, 19.02], [-9.02, -0.92, 22.07], [-0.05, 5.42, 25.35], [-1.86, 3.16, 6.81], [-0.04, 4.21, 9.9], [-1.83, 5.28, 13.04], [-1.83, 3.17, 16.03], [0.0, 4.23, 19.02], [-1.76, 5.43, 22.16], [-1.69, 2.25, 25.08], [-2.06, 0.67, 39.17], [-0.53, 5.42, 39.27], [-0.53, 5.43, 37.1], [-2.06, 0.67, 37.11], [-2.06, 0.67, 34.97], [-0.53, 5.42, 34.98], [-0.53, 5.43, 32.83], [-2.06, 0.67, 32.82], [-2.06, 0.67, 30.69], [-0.53, 5.43, 30.67], [-0.53, 5.43, 28.62], [-2.06, 0.67, 28.52], [-2.06, 3.84, 39.17], [-0.53, 2.26, 39.27], [-0.53, 2.26, 37.1], [-2.06, 3.84, 37.11], [-2.06, 3.84, 34.97], [-0.53, 2.25, 34.98], [-0.53, 2.26, 32.83], [-2.06, 3.84, 32.82], [-2.06, 3.84, 30.69], [-0.54, 2.26, 30.68], [-0.54, 2.26, 28.63], [-2.06, 3.84, 28.52], [-5.11, 0.67, 39.17], [-3.58, -0.91, 39.27], [-3.58, -0.91, 37.1], [-5.11, 0.67, 37.11], [-5.11, 0.67, 34.97], [-3.58, -0.92, 34.98], [-3.58, -0.91, 32.83], [-5.11, 0.67, 32.82], [-5.11, 0.67, 30.69], [-3.59, -0.91, 30.67], [-3.58, -0.91, 28.61], [-5.11, 0.67, 28.52], [-5.11, 3.84, 39.17], [-3.58, 2.26, 39.27], [-3.58, 2.26, 37.1], [-5.11, 3.84, 37.11], [-5.11, 3.84, 34.97], [-3.58, 2.25, 34.98], [-3.58, 2.26, 32.83], [-5.11, 3.84, 32.82], [-5.11, 3.84, 30.69], [-3.59, 2.26, 30.67], [-3.58, 2.26, 28.63], [-5.11, 3.84, 28.52], [-8.16, 0.67, 39.17], [-6.63, -0.91, 39.27], [-6.63, -0.91, 37.1], [-8.16, 0.67, 37.11], [-8.16, 0.67, 34.97], [-6.63, -0.92, 34.98], [-6.63, -0.91, 32.83], [-8.16, 0.67, 32.82], [-8.16, 0.67, 30.69], [-6.64, -0.91, 30.67], [-6.64, -0.91, 28.62], [-8.16, 0.67, 28.53], [-8.16, -2.5, 39.17], [-6.63, 2.26, 39.27], [-6.63, 2.26, 37.1], [-8.16, -2.5, 37.11], [-8.16, -2.5, 34.97], [-6.63, 2.25, 34.98], [-6.63, 2.26, 32.83], [-8.16, -2.5, 32.82], [-8.16, -2.5, 30.69], [-6.63, 2.26, 30.68], [-6.63, 2.26, 28.63], [-8.16, -2.5, 28.53]], "relaxed_positions_A": [[-7.35, -0.01, 6.81], [-5.53, 1.04, 9.9], [-7.32, 2.11, 13.04], [-7.32, 0.0, 16.03], [-5.49, 1.06, 19.02], [-7.27, 2.23, 22.06], [-7.15, -0.92, 25.27], [-3.69, -0.01, 6.81], [-1.87, 1.04, 9.9], [-3.66, 2.11, 13.04], [-3.66, 0.0, 16.03], [-1.83, 1.06, 19.02], [-3.58, 2.23, 22.02], [-3.58, -0.93, 25.33], [-5.52, 3.16, 6.81], [-3.7, 4.21, 9.9], [-5.49, -1.06, 13.04], [-5.49, 3.17, 16.03], [-3.66, 4.23, 19.02], [-5.4, -0.94, 22.13], [-5.44, 2.24, 25.09], [-0.03, 6.33, 6.81], [-7.36, -2.13, 9.9], [0.0, 2.11, 13.04], [0.0, 0.0, 16.03], [-7.32, -2.11, 19.02], [-9.03, -0.93, 22.06], [-0.0, 5.42, 25.27], [-1.86, 3.16, 6.81], [-0.04, 4.21, 9.9], [-1.83, 5.28, 13.04], [-1.83, 3.17, 16.03], [0.0, 4.23, 19.02], [-1.77, 5.41, 22.13], [-1.7, 2.24, 25.09], [-2.06, 0.67, 39.18], [-0.53, 5.42, 39.27], [-0.54, 5.43, 37.11], [-2.06, 0.67, 37.12], [-2.06, 0.67, 34.98], [-0.53, 5.42, 34.98], [-0.53, 5.43, 32.84], [-2.06, 0.67, 32.82], [-2.06, 0.67, 30.7], [-0.54, 5.43, 30.68], [-0.53, 5.43, 28.62], [-2.06, 0.67, 28.52], [-2.06, 3.84, 39.18], [-0.53, 2.25, 39.27], [-0.54, 2.26, 37.11], [-2.06, 3.84, 37.12], [-2.06, 3.84, 34.98], [-0.53, 2.25, 34.98], [-0.54, 2.26, 32.84], [-2.06, 3.84, 32.82], [-2.06, 3.84, 30.7], [-0.53, 2.26, 30.68], [-0.54, 2.26, 28.62], [-2.06, 3.84, 28.52], [-5.11, 0.67, 39.18], [-3.59, -0.92, 39.27], [-3.59, -0.91, 37.11], [-5.11, 0.67, 37.12], [-5.11, 0.67, 34.98], [-3.58, -0.92, 34.98], [-3.59, -0.91, 32.84], [-5.11, 0.67, 32.82], [-5.11, 0.67, 30.7], [-3.59, -0.91, 30.68], [-3.59, -0.91, 28.62], [-5.11, 0.67, 28.52], [-5.11, 3.84, 39.18], [-3.59, 2.25, 39.27], [-3.59, 2.26, 37.11], [-5.11, 3.84, 37.12], [-5.11, 3.84, 34.98], [-3.58, 2.25, 34.98], [-3.58, 2.26, 32.84], [-5.11, 3.84, 32.82], [-5.11, 3.84, 30.7], [-3.59, 2.26, 30.68], [-3.59, 2.26, 28.62], [-5.11, 3.84, 28.52], [-8.16, 0.67, 39.18], [-6.64, -0.92, 39.27], [-6.64, -0.91, 37.11], [-8.16, 0.67, 37.12], [-8.16, 0.67, 34.98], [-6.63, -0.92, 34.98], [-6.64, -0.91, 32.84], [-8.16, 0.67, 32.82], [-8.16, 0.67, 30.7], [-6.63, -0.91, 30.68], [-6.64, -0.91, 28.62], [-8.16, 0.67, 28.52], [-8.16, -2.5, 39.18], [-6.64, 2.25, 39.27], [-6.64, 2.26, 37.11], [-8.16, -2.5, 37.12], [-8.16, -2.5, 34.98], [-6.63, 2.25, 34.98], [-6.63, 2.26, 32.84], [-8.16, -2.5, 32.82], [-8.16, -2.5, 30.7], [-6.64, 2.26, 30.68], [-6.63, 2.26, 28.62], [-8.16, -2.5, 28.52]], "largest_force_eV_per_A": 0.023}, "notes_on_the_results": {"known_limit": "Against measurements of liquid metals on crystals with a gap, this method's works of separation did worse than predicting no change. They are those of ideal, clean faces, and can be many times the measured ones, above all on diamond, SiC and nitrides. Our DFT code often warns that a k-mesh, which is shifted off Γ, lacks the crystal's symmetry. For 107 bulk crystals with that warning, the HSE06 gaps were within 0.1 eV of VASP's. Its effect on the slabs is untested. ", "warnings": ["Alone, the slab of Ar has rearranged, moving an atom of Ar by 1.7 Å. Its bare levels are that slab's, and the work is measured against it."]}, "run_times": ["structure search with the learned potential PET-MAD and D3 (107 atoms): 184 s on 16 vCPUs (AMD EPYC).", "r²SCAN+rVV10 potentials and edges of a bulk crystal in our DFT code (1 atoms): 9 s on 16 vCPUs (Intel Xeon).", "HSE06 band edges of a bulk crystal in our DFT code (1 atoms): 5 s on 16 vCPUs (AMD EPYC).", "r²SCAN+rVV10 relaxation of a slab in our DFT code, 3 runs (35 to 107 atoms): 28 to 145 s each on 16 vCPUs (AMD EPYC, Intel Xeon).", "r²SCAN+rVV10 single point of a slab in our DFT code, 3 runs (35 to 107 atoms): 42 to 203 s each on 16 vCPUs (AMD EPYC, Intel Xeon)."]}